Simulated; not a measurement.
{"series": "Core-level shifts of F in bulk 2H-MoS₂", "what_changes": "its site, its partner and the charge", "about": "These values are gathered from the members' own records, and the series may have further members that aren't given here. A pair of members is compared in the methods that have both. The methods disagree on it if two put it in opposite orders, each by more than any stated margin, and it's otherwise too close to tell if one is within that margin. Signs are counted likewise. A percentage is null where the mean size is within the margin. Agreement between methods doesn't show that they're right.", "quantities": [{"quantity": "its F 1s shift, against the line of F_S(-1) in the same crystal, in eV", "methods_and_checks": ["Each is a ΔSCF shift in VASP, with a whole core hole, on r²SCAN's structure in a cell of 120 sites, and is positive for a higher binding energy. A small v is a vacancy. This method missed its lab check: r²SCAN's shifts of hosts' atoms were a mean 56% off those measured for the same bonds at surfaces, at interfaces and in films, mostly too large at charged defects and too small at neutral ones, and its shifts of guests were 89% off. That of Si–H in silicon had the wrong sign, and no metal's line was checked."], "members": [{"member": "C_S–F_S(-1)", "note": "The F has 3 Mo at 2.23 to 2.79 Å, 1 C at 2.51 Å and 2 S at 2.87 Å.", "r²SCAN": -0.27, "HSE06": -0.3, "PBEsol": -0.26}, {"member": "F_S(+1)", "note": "The F has 3 Mo at 2.21 Å and 1 S at 2.80 Å.", "r²SCAN": 2.55, "HSE06": 2.66}, {"member": "F_S–H_i(0)", "note": "The F has 2 Mo at 2.16 Å and 2 S at 2.68 Å.", "r²SCAN": 0.61, "HSE06": 0.65, "PBEsol": 0.67}, {"member": "F_S–N_S(0)", "note": "The F has 3 Mo at 2.27 Å and 1 N at 2.41 Å.", "r²SCAN": 1.24, "HSE06": 1.27, "PBEsol": 1.17}, {"member": "F_S–Nb_Mo(0)", "note": "The F has 2 Mo at 2.21 Å, 1 Nb at 2.22 Å and 1 S at 2.82 Å.", "r²SCAN": 2.22, "HSE06": 2.31, "PBEsol": 2.17}, {"member": "F_S–O_S(+1)", "note": "The F has 3 Mo at 2.21 to 2.22 Å and 1 O at 2.38 Å.", "r²SCAN": 2.45, "HSE06": 2.56, "PBEsol": 2.36}, {"member": "F_S–O_S(-1)", "note": "The F has 2 Mo at 2.14 Å and 1 O at 2.55 Å.", "r²SCAN": 0.38, "HSE06": 0.35, "PBEsol": 0.38}, {"member": "F_S–P_S(0)", "note": "The F has 3 Mo at 2.20 to 2.23 Å and 1 S at 2.80 Å.", "r²SCAN": 2.06, "HSE06": 2.15, "PBEsol": 2.01}, {"member": "F_S–Re_Mo(0)", "note": "The F has 2 Mo at 2.14 Å.", "r²SCAN": 0.58, "PBEsol": 0.57}, {"member": "F_S–Se_S(+1)", "note": "The F has 3 Mo at 2.21 Å and 1 S at 2.80 Å. With the hole the lowest empty level lies only 0.17 eV in PBEsol above the highest filled one, at this k-point, and the far atoms feel only part of the charge that they do of a hole in the perfect crystal (50% in PBEsol). So some charge may have fallen towards that hole, or another final state may lie close by, and this shift is less sure.", "r²SCAN": 2.56, "HSE06": 2.67, "PBEsol": 2.48}, {"member": "F_S–Ta_Mo(0)", "note": "The F has 1 Ta at 2.19 Å, 2 Mo at 2.22 to 2.23 Å and 1 S at 2.81 Å.", "r²SCAN": 2.34, "HSE06": 2.42, "PBEsol": 2.28}, {"member": "F_S–Ti_Mo(-1)", "note": "The F has 1 Ti at 2.17 Å, 2 Mo at 2.20 Å and 1 S at 2.77 Å.", "r²SCAN": 1.58, "HSE06": 1.63, "PBEsol": 1.55}], "agreement": {"margin": 0.1, "all methods": {"on_each_member's_sign": {"agree": 12, "disagree": 0}, "on_each_pair's_order": {"agree": 61, "disagree": 0, "too_close_to_tell": 4}}, "HSE06 against r²SCAN": {"on_each_member's_sign": {"agree": 11, "disagree": 0}, "on_each_pair's_order": {"agree": 53, "disagree": 0, "too_close_to_tell": 2}, "mean_difference": 0.0591, "mean_absolute_difference_as_percent_of_the_mean_size": 4.2, "mean_absolute_difference_in_changes_between_members_as_percent_of_their_mean_size": 5.3}, "PBEsol against r²SCAN": {"on_each_member's_sign": {"agree": 11, "disagree": 0}, "on_each_pair's_order": {"agree": 53, "disagree": 0, "too_close_to_tell": 2}, "mean_difference": -0.0336, "mean_absolute_difference_as_percent_of_the_mean_size": 3.1, "mean_absolute_difference_in_changes_between_members_as_percent_of_their_mean_size": 4.5}}}]}